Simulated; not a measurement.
{"series": "Adsorption of light diatomic gases on Si(111), with one CH₃ on each top Si atom", "what_changes": "the molecule", "about": "These values are gathered from the members' own records, and the series may have further members that aren't given here. A pair of members is compared in the methods that have both. The methods disagree on it if two put it in opposite orders, each by more than any stated margin, and it's otherwise too close to tell if one is within that margin. Signs are counted likewise. A percentage is null where the mean size is within the margin. Agreement between methods doesn't show that they're right.", "quantities": [{"quantity": "adsorption energy, in eV", "methods_and_checks": ["Plane-wave PAW DFT, with one adsorbate in a periodic slab's cell. A learned potential proposed the poses, r²SCAN+rVV10 relaxed the best, and the other functionals took its lowest structure, which they relaxed again on metals and left as it was elsewhere, so another form may be lower in them. Each value is for the lowest structure found in which the adsorbate stays whole, counted from the clean slab and the free adsorbate, and is negative for binding. A member that reacted in every start, or in effect in its lowest structure, is missing. Reactions weren't searched for and no barrier was calculated, so a member with no remark on a lower product may be only metastable too. Members can also differ in their cell, as each one's coverage shows, and unlike surfaces in their slab's thickness and in how fully they're ended."], "members": [{"member": "H2", "note": "0.9 per nm²; no bond to the surface; its class is unchecked against measurements", "r²SCAN+rVV10": -0.03, "rev-vdW-DF2": -0.04, "RPBE-D3": -0.05, "HSE06-D3": -0.05, "ωB97M-V": -0.04}, {"member": "N2", "note": "0.9 per nm²; no bond to the surface; its class is unchecked against measurements", "r²SCAN+rVV10": -0.08, "rev-vdW-DF2": -0.07, "RPBE-D3": -0.08, "HSE06-D3": -0.09, "ωB97M-V": -0.09}, {"member": "CO", "note": "0.9 per nm²; no bond to the surface; its class is unchecked against measurements", "r²SCAN+rVV10": -0.1, "rev-vdW-DF2": -0.08, "RPBE-D3": -0.1, "HSE06-D3": -0.1, "ωB97M-V": -0.1}, {"member": "NO", "note": "0.9 per nm²; no bond to the surface; the search also met a lower product of a reaction, at -4.29 eV in r²SCAN+rVV10; its class is unchecked against measurements; its own record has a doubt", "r²SCAN+rVV10": -0.11, "rev-vdW-DF2": -0.1, "RPBE-D3": -0.1, "HSE06-D3": -0.09}], "agreement": {"margin": 0.05, "all methods": {"on_each_member's_sign": {"agree": 3, "disagree": 0, "too_close_to_tell": 1}, "on_each_pair's_order": {"agree": 0, "disagree": 0, "too_close_to_tell": 6}}, "rev-vdW-DF2 against r²SCAN+rVV10": {"on_each_member's_sign": {"agree": 3, "disagree": 0, "too_close_to_tell": 1}, "on_each_pair's_order": {"agree": 1, "disagree": 0, "too_close_to_tell": 5}, "mean_difference": 0.0075, "mean_absolute_difference_as_percent_of_the_mean_size": 15.6, "mean_absolute_difference_in_changes_between_members_as_percent_of_their_mean_size": null}, "RPBE-D3 against r²SCAN+rVV10": {"on_each_member's_sign": {"agree": 3, "disagree": 0, "too_close_to_tell": 1}, "on_each_pair's_order": {"agree": 0, "disagree": 0, "too_close_to_tell": 6}, "mean_difference": -0.0025, "mean_absolute_difference_as_percent_of_the_mean_size": 9.4, "mean_absolute_difference_in_changes_between_members_as_percent_of_their_mean_size": null}, "HSE06-D3 against r²SCAN+rVV10": {"on_each_member's_sign": {"agree": 3, "disagree": 0, "too_close_to_tell": 1}, "on_each_pair's_order": {"agree": 0, "disagree": 0, "too_close_to_tell": 6}, "mean_difference": -0.0025, "mean_absolute_difference_as_percent_of_the_mean_size": 15.6, "mean_absolute_difference_in_changes_between_members_as_percent_of_their_mean_size": null}, "ωB97M-V against r²SCAN+rVV10": {"on_each_member's_sign": {"agree": 2, "disagree": 0, "too_close_to_tell": 1}, "on_each_pair's_order": {"agree": 1, "disagree": 0, "too_close_to_tell": 2}, "mean_difference": -0.00667, "mean_absolute_difference_as_percent_of_the_mean_size": 9.5, "mean_absolute_difference_in_changes_between_members_as_percent_of_their_mean_size": null}}}]}